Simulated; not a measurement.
{"formula": "Fr2NbOF5", "space_group": "I4mm", "property": "band gap", "method": {"name": "HSE06, without phonons or spin–orbit coupling, but for the values that name the coupling", "program": "dft"}, "notes": ["The change that spin–orbit coupling makes to the gap is from HSE06 made self-consistent with it.", "Coordinates of k are in the reciprocal axes of the conventional cell.", "The remaining notes are on the crystal's structure and ground state.", "Nearly all the compounds of Fr from which the hull is built are copies of like elements' compounds, so a missing competing phase is likelier than usual."], "values": {"band_gap_eV": 6.3, "gap_type": "direct", "valence_top_at": "zone-boundary point k = (0, 0, 1)", "conduction_bottom_at": "zone-boundary point k = (0, 0, 1)", "least_direct_gap_eV": 6.3, "band_gap_with_spin_orbit_eV": 6.15, "least_direct_gap_with_spin_orbit_eV": 6.15}, "structure": {"cell": {"a": 6.46, "c": 9.905}, "sites": [["Fr", "4b", 0, 0.5, 0], ["Nb", "2a", 0, 0, 0.2428], ["O", "2a", 0, 0, 0.0654], ["F", "2a", 0, 0, 0.4536], ["F", "8c", 0.2129, 0.2129, 0.2635]], "relaxed_in": "r²SCAN", "starting_structure": "a guess, made by putting other elements into another crystal's structure, with its cell estimated from like compounds, by learned potentials and a fit to DFT's volumes"}, "ground_state": {"method": "r²SCAN", "program": "dft", "energy_above_hull_meV_per_atom": 0, "band_gap_eV": 5.02, "band_gap_with_spin_orbit_eV": 4.94, "magnetic_order": "none"}, "notes_on_the_results": {"on_the_method": {"known_error": "In our tests on 35 oxides of early transition metals to which it gave over 4 eV, HSE06's gap was always wider than the measured one, mostly an edge of absorption, by 1.0 eV on average."}}, "run_times": {"this_property": ["HSE06 single point with band energies (9 atoms, 3×3×3 k-mesh, bands at 5 k-points): 14 s on 16 vCPUs (AMD EPYC).", "HSE06 single point (9 atoms, 16 k-points): 8 s on 16 vCPUs (AMD EPYC).", "HSE06+SOC single point (9 atoms, 16 k-points): 2.3 min on 16 vCPUs (AMD EPYC).", "Together these used 42 vCPU-minutes."]}}